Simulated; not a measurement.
{"formula": "Nb12Pt3In", "space_group": "Pmmm", "property": "plasma frequency and Fermi velocity", "method": {"name": "r²SCAN", "program": "The DFT code and BoltzTraP2 26.3.1", "known_error": "In our tests on 28 metals, its plasma frequencies missed the measured ones by 13% in the median and were mostly too high, most of all in the magnets Fe and FeSn, at 1.7 and 2.6 times the measured."}, "notes": ["BoltzTraP2 interpolated the bands from 2197 irreducible k-points. The sums over the Fermi surface are at 300 K, without spin–orbit coupling. The plasma frequency is Drude's, unscreened. All electrons are taken to have one mean free path λ, which isn't calculated. Correlations that make electrons heavier are left out."], "values": {"plasma_frequency_eV": 2.37, "rms_fermi_velocity_1e5_m_per_s": 1.8, "resistivity_times_mean_free_path_1e-16_ohm_m2": 17.9, "lowest_plasma_frequency_eV": 2.1, "highest_plasma_frequency_eV": 2.69, "resistivity_times_mean_free_path_along_best_axis_1e-16_ohm_m2": 15.1, "resistivity_times_mean_free_path_along_worst_axis_1e-16_ohm_m2": 21.1}, "structure": {"cell": {"a": 5.19, "b": 5.192, "c": 10.46}, "sites": [["Nb", "2i", 0.2491, 0, 0], ["Nb", "2j", 0.2411, 0, 0.5], ["Nb", "2r", 0, 0.5, 0.1203], ["Nb", "2r", 0, 0.5, 0.3658], ["Nb", "4v", 0.5, 0.2459, 0.2472], ["Pt", "1f", 0.5, 0.5, 0], ["Pt", "2q", 0, 0, 0.246], ["In", "1h", 0.5, 0.5, 0.5]], "relaxed_in": "r²SCAN", "starting_structure": "a guess, made by putting other elements into another crystal's structure, and relaxing or resizing it with learned potentials"}, "ground_state": {"method": "r²SCAN", "program": "dft", "energy_above_hull_meV_per_atom": 14, "magnetic_order": "none"}, "notes_on_the_results": {"notes": ["The plasma frequency is 2.69 eV along b, 2.29 along a and 2.10 along c, with a root mean square of 2.37. On their own k-mesh, these sums have 1.17 states per eV and atom at the Fermi level.", "The resistivity times λ is 15.1 × 10⁻¹⁶ Ω m² along b, 18.6 along a and 21.1 along c, with a harmonic mean of 17.9."]}, "run_times": {"this_property": ["r²SCAN single point with band energies, 11 runs (16 atoms, 180 k-points): from 23 s (bands at 64 k-points) to 2.2 min (bands at 855 k-points) on 16 vCPUs, summing to 11 min.", "BoltzTraP2, band interpolation and Boltzmann transport, 5 runs (16 atoms, 12 bands): from 3 s (64 irreducible k-points) to 32 s (2,197 irreducible k-points) on 4 vCPUs (AMD EPYC), summing to 51 s.", "Together these used 3.0 vCPU-hours."]}}